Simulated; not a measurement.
{"formula": "P2Se2O9", "space_group": "Cc", "property": "band gap", "method": {"name": "HSE06, without phonons or spin–orbit coupling, but for the values that name the coupling", "program": "dft"}, "notes": ["Coordinates of k are in the reciprocal axes of the conventional cell."], "structure": {"cell": {"a": 5.175, "b": 13.237, "c": 9.312, "beta": 103.19}, "sites": [["P", "4a", 0, 0.0973, 0], ["P", "4a", 0.066, 0.1876, 0.5842], ["Se", "4a", 0.0278, 0.4627, 0.0449], ["Se", "4a", 0.2495, 0.1985, 0.2936], ["O", "4a", 0.01, 0.204, 0.9454], ["O", "4a", 0.0151, 0.1863, 0.4085], ["O", "4a", 0.0384, 0.2922, 0.6418], ["O", "4a", 0.0669, 0.0952, 0.1736], ["O", "4a", 0.1979, 0.027, 0.947], ["O", "4a", 0.2181, 0.4466, 0.4419], ["O", "4a", 0.3513, 0.1473, 0.6399], ["O", "4a", 0.3644, 0.3861, 0.1244], ["O", "4a", 0.4888, 0.1071, 0.3776]], "relaxed_in": "r²SCAN", "starting_structure": "a guess, made by putting other elements into another crystal's structure, and relaxing or resizing it with learned potentials"}, "values": {"band_gap_eV": 4.4, "gap_type": "indirect, but nearly direct", "valence_top_at": "zone-boundary point k = (0, 1, 0)", "conduction_bottom_at": "Γ", "least_direct_gap_eV": 4.43, "least_direct_gap_at": "zone-boundary point k = (0, 1, 0)", "band_gap_with_spin_orbit_eV": 4.38}, "ground_state": {"method": "r²SCAN", "program": "dft", "energy_above_hull_meV_per_atom": 36, "band_gap_eV": 3.38, "magnetic_order": "none"}, "notes_on_the_results": {"notes": ["The gap with spin–orbit coupling is HSE06's, less the 0.02 eV that the coupling takes from the gap in r²SCAN on this structure."], "on_the_method": {"known_error": "In our tests on crystals other than halides to which it gave 4 to 6 eV, HSE06 missed 14 measured band gaps by 0.4 eV on average, nearly always too narrow, and 28 edges of absorption by as much, either way."}}, "run_times": {"this_property": ["HSE06 single point with band energies (26 atoms, 24 k-points, bands at 6 k-points): 66 s on 16 vCPUs (AMD EPYC).", "r²SCAN+SOC single point with band energies (26 atoms, 45 k-points, with a search for the band edges over many further k-points): 1.8 min on 16 vCPUs (AMD EPYC).", "Together these used 47 vCPU-minutes.", "Of these, the runs added for a study of the band edges with spin–orbit coupling (methods run: r²SCAN+SOC) used 29 vCPU-minutes.", "A calculation may also rest on runs that weren't added for it."]}}